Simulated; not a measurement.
{"formula": "CaB9N", "space_group": "R-3m", "property": "Bader charges", "method": {"name": "r²SCAN, with Bader's analysis of the density", "program": "our DFT code", "known_error": "In our tests on over 100 crystals, our DFT code's and VASP's mean charges of an element differed by 0.01 e in the median, and by about 0.3 e at most, in perchlorates, where our DFT code's match a calculation with all the electrons."}, "notes": ["Sites are numbered by element in the order of the structure's list, and are given only where an element's atoms differ by 0.05 e or more.", "A Bader charge is not an oxidation state: in a salt it's usually smaller, and in an alloy it also counts how the atoms share the space.", "Our own script averages the atoms' charges, and gives any maximum of the density on a bond between two like atoms of a non-metal or metalloid to those atoms."], "structure": {"cell": {"a": 5.541, "c": 20.444}, "sites": [["Ca", "6c", 0, 0, 0.2006], ["B", "18h", 0.1034, 0.8966, 0.5362], ["B", "18h", 0.1074, 0.8926, 0.0681], ["B", "18h", 0.1564, 0.8436, 0.6808], ["N", "6c", 0, 0, 0.3103]], "relaxed_in": "r²SCAN", "starting_structure": "a guess, made by putting other elements into another crystal's structure, and relaxing or resizing it with learned potentials"}, "values": {"mean_charges_e": {"Ca": 1.47, "B": 0.09, "N": -2.24}, "charges_of_unlike_sites_e": {"B1": -0.3, "B2": -0.1, "B3": 0.66}, "mean_basin_volumes_Å3": {"Ca": 11.3, "B": 7.4, "N": 12.5}}, "ground_state": {"method": "r²SCAN", "program": "our DFT code", "energy_above_hull_meV_per_atom": 0, "magnetic_order": "none"}, "notes_on_the_results": {"notes": ["The remaining notes are on the crystal's structure and ground state.", "At its size, the gap in r²SCAN is typically 20 to 40% too narrow, by our tests, and can be under half the real one."]}, "run_times": {"this_property": ["Our DFT code, r²SCAN single point with Bader charges (22 atoms, 245 k-points): 33 s on 4 vCPUs (AMD EPYC)."]}}